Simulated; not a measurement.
{"formula": "FrNb(AsO4)2", "space_group": "C2/m", "property": "orbital make-up of the electronic states", "method": {"name": "r²SCAN, with Löwdin's projections of the states", "program": "our DFT code", "known_error": "In our tests on 61 crystals, our DFT code and VASP agreed within 0.05 eV on a centre and 1 point on a share nine times in ten, but another choice of orbitals often changes a share by 10 to 60% of itself, and typically moves a centre by 0.1 eV, or by 0.3 for an early metal's d and 0.7 for a metal's p."}, "notes": ["Our DFT code projects the states on free atoms' orbitals, made orthogonal by Löwdin's method, and our own script averages over energy, so counts and shares are approximate.", "A shell's centre is the mean energy of the middle 80% of its filled states, over all its element's atoms, and its marks are the means around their 10% and 90% points. Its count includes its share of the bonds, so a formally empty shell has one too.", "What a shell has below the lowest energy that is counted, as in the 2s bands of N, O and F, is left out, so its count can be short.", "Energies are from the valence-band top, and states are counted down to −12 eV, or −17 for As 4s. A shell may have gaps between its marks, so its centre is a mean and needn't be a level. Weight in a distant band can pull a mark far out, and the centre too.", "The shares of the highest filled and the lowest empty state are means over any states that are degenerate with them. Those within 0.3 eV can differ, since a flatter band nearby can outweigh that state.", "The rest of the states lies in shells that aren't named, such as most elements' outer s, or in no orbital, as between the atoms. Most metals' empty p shells aren't projected on, so their neighbours' counts and shares take in part of that weight.", "The values leave out spin–orbit coupling.", "The remaining notes are on the crystal's structure and ground state.", "Nearly all the compounds of Fr from which the hull is built are copies of like elements' compounds, so a missing competing phase is likelier than usual.", "In a wide-gap oxide of Ti, V, Nb, Ta, Mo or W, the gap in r²SCAN is typically 0 to 15% below the measured edge of absorption, by our tests."], "values": {"filled_shells": {"Nb 4d": {"electrons_per_atom": 2.5, "centre_eV": -4.09, "lower_mark_eV": -7.5, "upper_mark_eV": -2.0}, "As 4s": {"electrons_per_atom": 0.5, "centre_eV": -8.4, "lower_mark_eV": -8.9, "upper_mark_eV": -5.7}, "As 4p": {"electrons_per_atom": 1.2, "centre_eV": -4.46, "lower_mark_eV": -6.2, "upper_mark_eV": -1.4}, "O 2p": {"electrons_per_atom": 4.9, "centre_eV": -2.23, "lower_mark_eV": -5.9, "upper_mark_eV": -0.3}}, "shares_within_0.3_eV_of_the_valence_band_top_percent": {"O 2p": 95, "As 4p": 1, "the rest": 4}, "shares_within_0.3_eV_of_the_conduction_band_bottom_percent": {"Nb 4d": 62, "O 2p": 17, "As 4s": 9, "As 4p": 2, "the rest": 9}, "shares_of_the_highest_filled_state_percent": {"O 2p": 96, "As 4p": 1, "the rest": 3}, "shares_of_the_lowest_empty_state_percent": {"Nb 4d": 62, "O 2p": 15, "As 4s": 11, "As 4p": 2, "the rest": 9}}, "structure": {"cell": {"a": 8.841, "b": 5.482, "c": 9.164, "beta": 94.56}, "sites": [["Fr", "2a", 0, 0, 0], ["Nb", "2c", 0, 0, 0.5], ["As", "4i", 0.3649, 0, 0.6886], ["O", "4i", 0.2168, 0, 0.5571], ["O", "4i", 0.3189, 0, 0.857], ["O", "8j", 0.0278, 0.2531, 0.3502]], "relaxed_in": "r²SCAN", "starting_structure": "a guess, made by putting other elements into another crystal's structure, with its cell estimated from like compounds, by learned potentials and a fit to DFT's volumes"}, "ground_state": {"method": "r²SCAN", "program": "our DFT code", "energy_above_hull_meV_per_atom": 0, "magnetic_order": "none"}, "run_times": {"this_property": ["Our DFT code, r²SCAN single point with density of states (12 atoms, 108 k-points, 864-point k-mesh for the density of states): 19 s on 16 vCPUs (AMD EPYC)."]}}